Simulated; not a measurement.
{"subject": "a clean grain boundary", "material": "ZrN (rock salt)", "boundary": "Σ11 (113)[1-10] symmetric tilt boundary", "method": "Plane-wave PAW DFT in our DFT code, at 0 K, without vibrations or spin–orbit coupling. The cell is a periodic bicrystal of 40 atoms, with two equivalent boundaries about 15 Å apart. r²SCAN relaxed its atoms (to 0.01 eV/Å, from a shaken start in place of the program's test for saddles) and its third vector, with the other two held at r²SCAN's bulk lattice. The boundary's energy is the bicrystal's excess over the perfect crystal, on the same k-points in the plane. The work of separation is the energy to part one boundary into two faces in the same repeat, so it has no plastic work and no larger reconstruction. The faces are as the cut leaves them, and may keep part of the boundary. r²SCAN relaxed the faces on a coarser mesh, and their energy is on the bicrystal's. The values in PBEsol and RPBE are single points on r²SCAN's structures, scaled evenly to each method's own bulk volume. The bicrystal's mesh has 182 k-points, a Gaussian smearing of 0.15 eV is extrapolated to none, and the smooth cutoff's middle is 510 eV in r²SCAN, 480 eV in PBEsol and 480 eV in RPBE. The search for lower electronic states was on for these energies.", "search": "Potentials only proposed the structures. 1,069 trials, many with annealing, varied the grains' slide and the boundary's number of atoms, in repeats of up to 3 coincidence cells, at the crystal's own composition. Most ran on the learned potential NEP89, and the learned potential PET-MAD ranked the best. The first two searches, which were independent, ended on the same energy. r²SCAN relaxed 6 candidates, and this is the lowest that ended soundly, or the simplest within 0.003 J/m² plus 0.7% of it. The cut is the weakest that the potential found among 13 flat and wavy ones.", "lab_check": "Our energies of conducting compounds' boundaries have no lab check, as we found no usable measurement.", "our_tests": "These are of samples from all our crystals. Of 62 boundaries searched again, about three times as long and from other seeds, 4 fell by 3 to 5% in energy and no other by over 1%. In 30, grains 1.7 times as thick changed the energy by 1.3% on average (at most 6.5%), and the excess volume by 0.03 Å (10% of its mean). Relaxing 13 again, with no symmetry and the program's own tolerances and test for saddles, left 12 within 0.5%, while one grain of the other transformed. On six, VASP's r²SCAN was within 3% of our DFT code's in the work of separation, and in the energy within 4%, or 0.003 J/m² for a twin of 0.02.", "doubts": ["Its work of separation is an upper bound, as a larger repeat or a further search may find a weaker cut."], "geometry": {"relation": "The upper grain is the lower one turned by 180° about the boundary's normal.", "disorientation_deg": 50.5, "lower_grain's_directions": {"x": "[1-10]", "y": "[33-2]"}, "r²SCAN_lattice_constants_A": [4.586, 4.586, 4.586], "in_series": ["symmetric tilt about [1-10], at 50.5° (the tilt angle, which is 0° on (001))", "symmetric tilt about [11-2], at 63.0° (the tilt angle, which is 0° on (1-10))", "the misorientation of the (113) twin, on other planes through [1-10], at 0.0° (the plane's inclination to (113))"]}, "boundary_energy_J_m2": {"r²SCAN": 2.078, "PBEsol": 2.552, "RPBE": 1.932}, "work_of_separation_J_m2": {"r²SCAN": 2.57, "PBEsol": 2.56, "RPBE": 1.92}, "agreement": "The methods agree on the sign of the boundary's energy, and span 30% of r²SCAN's value. The methods agree on the sign of the work of separation, and span 25% of r²SCAN's value.", "r²SCAN_form": {"about": "A bond joins unlike atoms within 2.87 Å, so any between like atoms go uncounted. An atom is disturbed if its nearest shells, of twelve or more atoms, lie, as a root mean square, over a tenth of the shortest bond from their places in either grain. A hole's radius is the distance from its middle to the nearest nucleus. Counts are for one boundary.", "excess_volume_A3_per_A2": 0.86, "repeat_in_coincidence_cells": 1, "repeat's_area_A2": 17.4, "the_boundary's_plane_is": "no mirror or glide plane", "disturbed_atoms_per_nm2": 45.9, "net_bonds_missing_per_nm2": 22.9, "bonds_cut_in_separation_per_nm2": 11.5, "shortest_distances_A": {"bicrystal": {"N–N": 2.88, "N–Zr": 2.06, "Zr–Zr": 3.12}, "bulk": {"N–N": 3.24, "N–Zr": 2.29, "Zr–Zr": 3.24}}, "roomiest_hole's_radius_A": {"bicrystal": 2.32, "bulk": 1.99}}, "r²SCAN_sites": {"about": "The 10 most disturbed of the boundary's unlike sites, and then the bulk's.", "columns": ["element", "height_over_the_boundary_A", "in_each_repeat", "bonds", "shortest_bond_A", "mean_bond_A", "voronoi_volume_A3", "bader_charge_e"], "rows": [["N", -0.61, 1, 4, 2.06, 2.13, 13.5, -1.76], ["Zr", -0.49, 1, 5, 2.19, 2.33, 15.2, 1.89], ["Zr", 1.29, 1, 4, 2.06, 2.2, 16.2, 1.57], ["N", -1.75, 1, 5, 2.24, 2.3, 14.6, -1.85], ["N", 1.87, 1, 6, 2.21, 2.31, 12.2, -1.95], ["Zr", -2.29, 1, 6, 2.08, 2.26, 11.6, 2.24], ["N", 3.36, 1, 6, 2.23, 2.29, 12.1, -1.98], ["Zr", 2.58, 1, 5, 2.29, 2.31, 14.8, 1.48], ["N", -3.13, 1, 5, 2.26, 2.28, 12.8, -1.87], ["Zr", -3.72, 1, 6, 2.24, 2.28, 11.8, 2.14], ["Zr", "bulk", null, 6, 2.29, 2.29, 12.1, 1.98], ["N", "bulk", null, 6, 2.29, 2.29, 12.1, -1.98]]}, "r²SCAN_other_forms": [{"repeat_in_coincidence_cells": 2, "boundary_energy_J_m2": 2.151, "excess_volume_A3_per_A2": 0.77}, {"repeat_in_coincidence_cells": 1, "boundary_energy_J_m2": 2.206, "excess_volume_A3_per_A2": 0.78}], "r²SCAN_structure": {"about": "The relaxed bicrystal, in Cartesian Å. One boundary lies at z = 14.68, and the other at about 0.", "cell": [[3.243, 0.0, 0.0], [1.621, 5.377, 0.0], [0.0, 0.0, 29.365]], "atoms": ["Zr 2.43 2.04 1.29", "N 4.05 3.43 1.87", "Zr 2.43 4.88 2.58", "N 2.43 0.96 3.36", "Zr 0.81 2.45 3.97", "N 2.43 3.90 4.69", "Zr 4.05 5.37 5.38", "N 0.81 1.46 6.06", "Zr 2.43 2.91 6.79", "N 4.05 4.40 7.44", "Zr 0.81 0.47 8.17", "N 2.43 1.93 8.87", "Zr 4.05 3.42 9.50", "N 2.43 4.85 10.28", "Zr 2.43 0.95 10.96", "N 0.81 2.40 11.56", "Zr 2.43 3.79 12.39", "N 4.05 5.28 12.93", "N 2.43 2.56 14.07", "Zr 0.81 1.10 14.19", "Zr 2.43 3.34 15.98", "N 0.81 1.95 16.56", "Zr 2.43 0.50 17.27", "N 2.43 4.41 18.04", "Zr 4.05 2.93 18.66", "N 2.43 1.48 19.38", "Zr 0.81 0.01 20.06", "N 4.05 3.92 20.75", "Zr 2.43 2.47 21.47", "N 0.81 0.97 22.12", "Zr 4.05 4.91 22.85", "N 2.43 3.45 23.55", "Zr 0.81 1.96 24.19", "N 2.43 0.53 24.97", "Zr 2.43 4.43 25.64", "N 4.05 2.97 26.24", "Zr 2.43 1.59 27.07", "N 0.81 0.09 27.62", "N 2.43 2.82 28.75", "Zr 4.05 4.28 28.87"]}, "notes_on_the_results": {"doubts": ["In r²SCAN, PBEsol and RPBE the cleaved cell is spin-polarised."]}, "run_times": ["search for the boundary's low forms, on the learned potential NEP89 (in LAMMPS) and the learned potential PET-MAD, 2 runs: 242 to 280 s each on 16 vCPUs (AMD EPYC, Intel Xeon).", "r²SCAN relaxation of the bulk, in our DFT code (2 atoms): 17 s on 16 vCPUs (AMD EPYC).", "r²SCAN relaxation of one form of the boundary, with single points of it and of the perfect crystal, in our DFT code, 6 runs (36 to 108 atoms): 92 to 512 s each on 16 vCPUs (AMD EPYC).", "r²SCAN single points of the bicrystal and the perfect crystal, in our DFT code, 3 runs (20 to 72 atoms): 354 to 699 s each on 16 vCPUs (AMD EPYC).", "search for the weakest cut, on the learned potential PET-MAD (40 atoms): 37 s on 16 vCPUs (Intel Xeon).", "r²SCAN relaxation and single point of the cleaved cell, in our DFT code (40 atoms): 903 s on 16 vCPUs (AMD EPYC).", "PBEsol relaxation of the bulk, in our DFT code (2 atoms): 16 s on 16 vCPUs (AMD EPYC).", "PBEsol single points of the bicrystal and the perfect crystal, in our DFT code (40 atoms): 92 s on 16 vCPUs (AMD EPYC).", "PBEsol single point of the cleaved cell, in our DFT code (40 atoms): 171 s on 16 vCPUs (AMD EPYC).", "RPBE relaxation of the bulk, in our DFT code (2 atoms): 15 s on 16 vCPUs (AMD EPYC).", "RPBE single points of the bicrystal and the perfect crystal, in our DFT code (40 atoms): 116 s on 16 vCPUs (AMD EPYC).", "RPBE single point of the cleaved cell, in our DFT code (40 atoms): 179 s on 16 vCPUs (AMD EPYC)."]}